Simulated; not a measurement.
{"formula": "Ba2LaGaS5", "space_group": "P-1", "property": "band gap", "method": {"name": "HSE06, without phonons or spin–orbit coupling, but for the values that name the coupling", "program": "dft", "known_error": "In our tests on 150 semiconductors to which it gave 1 to 4 eV, HSE06 missed the measured gap by 0.3 eV on average, and was up to about 1 eV too narrow in ionic ones."}, "notes": ["HSE06's band edges were sought on its k-mesh, at points where the ground state's bands lie at or near their edges, and where its own levels pointed to a narrower gap. So a place that symmetry doesn't fix is usually taken from those bands, and is only rough.", "Coordinates of k are in the reciprocal axes of the conventional cell."], "values": {"band_gap_eV": 3.14, "gap_type": "indirect", "valence_top_at": "Γ", "conduction_bottom_at": "zone-boundary point k = (0.5, 0, −0.5)", "least_direct_gap_eV": 3.31, "least_direct_gap_at": "near k = (−0.51, 0.03, 0.4)", "band_gap_with_spin_orbit_eV": 3.12}, "structure": {"cell": {"a": 7.063, "b": 8.651, "c": 9.284, "alpha": 104.33, "beta": 102.83, "gamma": 108.19}, "sites": [["Ba", "2i", 0.1314, 0.4761, 0.2994], ["Ba", "2i", 0.1744, 0.9946, 0.3028], ["La", "2i", 0.4925, 0.2317, 0.9945], ["Ga", "2i", 0.3006, 0.3681, 0.6823], ["S", "2i", -0.0093, 0.2366, 0.4912], ["S", "2i", 0.1952, 0.9045, 0.9482], ["S", "2i", 0.2, 0.4014, 0.9094], ["S", "2i", 0.4788, 0.6383, 0.6822], ["S", "2i", 0.4893, 0.1959, 0.6761]], "relaxed_in": "r²SCAN+rVV10", "starting_structure": "a guess, made by putting other elements into another crystal's structure, and relaxing or resizing it with learned potentials"}, "ground_state": {"method": "r²SCAN+rVV10", "program": "dft", "energy_above_hull_meV_per_atom": 12, "band_gap_eV": 2.59, "magnetic_order": "none"}, "notes_on_the_results": {"notes": ["The gap with spin–orbit coupling is HSE06's, less the 0.02 eV that the coupling takes from the gap in r²SCAN on this structure.", "The remaining notes are on the crystal's structure and ground state.", "The crystal lies 12 meV per atom above another structure of this formula, one from our own calculations in space group Ima2."]}, "run_times": {"this_property": ["HSE06 single point with band energies (18 atoms, 24 k-points, bands at 5 k-points): 28 s on 32 vCPUs (AMD EPYC).", "r²SCAN single point (18 atoms, 24 k-points): 19 s on 4 vCPUs (AMD EPYC).", "r²SCAN single point (18 atoms, 80 k-points): 10 s on 16 vCPUs (AMD EPYC).", "r²SCAN single point with band energies, 3 runs (18 atoms, 24 k-points): from 8 s (bands at 15 k-points) to 17 s (bands at 93 k-points) on 16 vCPUs (AMD EPYC), summing to 34 s.", "r²SCAN+SOC single point with band energies (18 atoms, 24 k-points, with a search for the band edges over many further k-points): 31 s on 16 vCPUs (AMD EPYC).", "Together these used 36 vCPU-minutes.", "Of these, the runs added for a study of the band edges with spin–orbit coupling (methods run: r²SCAN, r²SCAN+SOC) used 21 vCPU-minutes.", "A calculation may also rest on runs that weren't added for it."]}}